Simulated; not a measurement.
{"property": "local vibrational modes of a defect", "host": "zinc-blende AlAs", "formula": "AlAs", "defect": "an interstitial H", "symbol": "H_i", "charge": "-1", "space_group_of_the_host": "F-43m", "series": ["Local modes of an interstitial atom in zinc-blende AlAs", "Local modes of H_i in zinc-blende AlAs, by charge", "Local modes of H_i(-1) across hosts"], "method": "Every value is calculated by DFT, and not measured, in the plane-wave PAW program VASP 6.6.1, and is in the meta-GGA r²SCAN unless it's under another method's name. The cell has 64 sites, on the lattice of r²SCAN in our DFT code, with a shifted 2×2×2 k-mesh, a cutoff of 500 eV and the PAW files Al, As_GW and H_GW. Its charge has a uniform background, and its forces no correction for that. Each run began with a rough one in PBEsol, from neutral atoms, whose mismatch in charge can set off a BRMIX warning there. The form and spin that it starts from were the lowest at this charge in HSE06, in a search of many sites, shapes and spins in our DFT code, on an earlier build, in which this charge is stable for some Fermi levels. That leaves out states whose carrier spreads into the host's bands. Such a search misses a lower form in about 4% of cases. r²SCAN relaxed that start, and moved the light atom (H#1) by ±0.02 Å along three axes. The other force constants began as the perfect supercell's in r²SCAN, with guessed springs for new bonds. Those that a local mode needs were then calculated, by further moves along it, until at least 95% of it lay along calculated moves. That analysis is by our own code. To compare methods, r²SCAN, the screened hybrid HSE06 and the GGAs PBEsol and RPBE were each set to relax the defect in a cell of 64 sites with one k-point, and to move it there along the highest of those modes, up to three (only the highest of a degenerate set), allowing for a small change in their shape. All keep that one lattice. Each method's own would change its values. There is no dispersion term, spin–orbit coupling, temperature or zero-point expansion of the lattice.", "lab_check": "For modes of H, r²SCAN passed a check against 43 measured lines, mostly stretches, in Si, Ge, III–V and II–VI compounds and oxides. Taking the anharmonic fundamental where one is given, it was 3.3% off on average and 12% at worst, and its changes between defects in one host were 15% off, with the right sign in all 61 that were over 3%. Ten of those stretches have only a harmonic value, which was 5% too high on average. With the same anharmonic shifts, HSE06 was about 4% off (mostly too high), PBEsol 6% (mostly too low) and RPBE 3%. Over both H and heavier atoms, 45 isotope shifts were 4.6% off. Most of the measured lines were read in abstracts, reviews and tables, and no mode in a gap of the host's bands was among them.", "known_error": "No larger cell was tried in this host. In silicon, a cell of this size with this k-mesh mostly gave wavenumbers up to 3% lower than one of 216 sites, and another structure for H beside Pt or Ag. Harder PAW files at 950 eV changed 115 defects' modes by 0.5% on average and 7% at most. Moving every atom changed three defects' by at most 0.2%. A mode near a band's edge can count as local in one cell and not in another, and one can be missed if it's weakly localised, above all in a gap, or if it lies mostly on a displaced neighbour. Under 1,000 cm⁻¹ HSE06's values, which come from its forces, are now and then rough. ", "definitions": "A local mode here lies outside the perfect crystal's phonon bands (over 1% above their top, or in a gap and 2.5% clear of them), and has at least 30% of its kinetic energy on the light atoms and their neighbours. The defect's other atoms may have modes of their own, which are given apart, and only where they were calculated and lie over 2% above the bands. The point group is that of the atoms within about 3 Å of the defect, to 0.05 Å. Modes that it makes degenerate are given as one, at their mean, since the cell's shape and its k-points can split them, and can lower the point group too. Wavenumbers are harmonic unless they're called anharmonic, and are for each element's commonest isotope. Whether a mode shows in infrared absorption or Raman scattering isn't calculated. A light atom's force constants and own wavenumbers are with every other atom held, along its three principal axes, and aren't lines of a spectrum. Its quartiles are those of the wavenumbers among which its kinetic energy along that axis is shared once all atoms move. Inside the host's bands these are rough, since they rest mostly on the perfect crystal's force constants, and are no sharp lines. A small v is a vacancy.", "notes": ["A light atom's bond is 0.5% off that of the search, whose cell had 216 sites, so this cell may be too small for it."], "structure_in_r²SCAN": {"shape": "One H lies between the sites, with 2 Al at 1.85 Å.", "point_group": "C2v", "atoms_Å": {"H#1": "0.000 0.000 0.000", "Al#2": "-1.137 0.921 -1.135", "Al#3": "1.137 0.923 1.138", "As#4": "-2.732 2.410 -2.730"}, "largest_force_left_eV/Å": 0.006}, "electrons_in_r²SCAN": {"net_spin_μB": 0, "least_gap_within_one_spin_at_the_k_point_eV": 2.31, "energies_of_other_net_spins_above_it_unrelaxed_with_64_sites_and_one_k_point_eV": {"2 μB": 2.3}}, "top_of_the_host's_phonon_bands_in_r²SCAN": "404 cm⁻¹, from the force constants of a perfect cell of 216 sites. Those lack the long-range field of the longest longitudinal optical waves, which may lie higher, or in a gap. Without that field a gap among the optical bands can also close, and a mode in it then isn't listed.", "local_modes": [{"r²SCAN_wavenumber_cm⁻¹": 1129, "degeneracy": 1, "lies": "180% above the host's phonon bands", "shares_of_its_kinetic_energy": {"H#1": 0.99}, "moves_for_a_longest_of_1": {"H#1": "0.71 -0.03 0.71"}, "changes_of_bonds_with_those_moves": {"H#1–Al#2": 0.89, "H#1–Al#3": -0.86}, "direction_of_H#1's_move": "2° from a ⟨110⟩ direction", "isotopes_in_r²SCAN": [{"change": "D in place of H at H#1", "wavenumber_cm⁻¹": 801, "shift_cm⁻¹": -327.6, "ratio_of_H's_to_D's": 1.409}], "by_method_with_64_sites_and_one_k_point_cm⁻¹": {"r²SCAN": 1135, "HSE06": 1096, "PBEsol": 1069, "RPBE": 1098}, "methods'_range_as_%_of_their_mean": 5.9}, {"r²SCAN_wavenumber_cm⁻¹": 1027, "degeneracy": 1, "lies": "154% above the host's phonon bands", "shares_of_its_kinetic_energy": {"H#1": 0.98}, "moves_for_a_longest_of_1": {"H#1": "-0.02 -1.00 -0.02"}, "changes_of_bonds_with_those_moves": {"H#1–Al#2": 0.48, "H#1–Al#3": 0.54}, "direction_of_H#1's_move": "2° from a ⟨100⟩ direction", "isotopes_in_r²SCAN": [{"change": "D in place of H at H#1", "wavenumber_cm⁻¹": 732, "shift_cm⁻¹": -294.8, "ratio_of_H's_to_D's": 1.403}], "by_method_with_64_sites_and_one_k_point_cm⁻¹": {"r²SCAN": 1017, "HSE06": 977, "PBEsol": 908, "RPBE": 948}, "methods'_range_as_%_of_their_mean": 11.3}, {"r²SCAN_wavenumber_cm⁻¹": 801, "degeneracy": 1, "lies": "98% above the host's phonon bands", "motion": "H#1 moves across its bonds to Al#2 and Al#3: a bend, or wag.", "shares_of_its_kinetic_energy": {"H#1": 0.98}, "moves_for_a_longest_of_1": {"H#1": "0.71 0.00 -0.71"}, "direction_of_H#1's_move": "0° from a ⟨110⟩ direction", "isotopes_in_r²SCAN": [{"change": "D in place of H at H#1", "wavenumber_cm⁻¹": 572, "shift_cm⁻¹": -228.6, "ratio_of_H's_to_D's": 1.399}], "by_method_with_64_sites_and_one_k_point_cm⁻¹": {"r²SCAN": 815, "HSE06": 818, "PBEsol": 747, "RPBE": 779}, "methods'_range_as_%_of_their_mean": 9.0}, {"r²SCAN_wavenumber_cm⁻¹": 239, "degeneracy": 1, "lies": "in the gap between the host's phonon bands, from 217 to 329 cm⁻¹", "motion": "It's mostly a motion of other atoms, with under a tenth of its kinetic energy on H#1.", "shares_of_its_kinetic_energy": {"Al#2": 0.44, "Al#3": 0.3, "As#4": 0.06}, "moves_for_a_longest_of_1": {"H#1": "-0.03 0.54 -0.03", "Al#2": "-0.60 0.54 -0.59", "Al#3": "0.49 0.46 0.49", "As#4": "0.13 -0.13 0.13"}, "changes_of_bonds_with_those_moves": {"H#1–Al#2": 0.7, "H#1–Al#3": 0.59}}], "light_atoms_in_r²SCAN": [{"atom": "H#1", "neighbours_Å": {"Al#2": 1.852, "Al#3": 1.855}, "angle_between_them_°": 120, "principal_axes": [{"axis": "-0.71 0.03 -0.71", "force_constant_eV/Å²": 4.7, "own_wavenumber_cm⁻¹": 1126, "quartiles_cm⁻¹": [1130, 1130, 1130]}, {"axis": "-0.02 -1.00 -0.02", "force_constant_eV/Å²": 3.85, "own_wavenumber_cm⁻¹": 1020, "quartiles_cm⁻¹": [1030, 1030, 1030]}, {"axis": "0.71 0.00 -0.71", "force_constant_eV/Å²": 2.34, "own_wavenumber_cm⁻¹": 795, "quartiles_cm⁻¹": [800, 800, 800]}], "harmonic_zero_point_energy_saved_by_D_meV": 53}], "bonds_by_method_with_64_sites_and_one_k_point_Å": {"mean from H#1 to Al#2 and Al#3": {"r²SCAN": 1.852, "HSE06": 1.877, "PBEsol": 1.898, "RPBE": 1.879}}, "host_crystal": {"primitive_cell_Å": ["2.8394 -2.8394 0.0000", "-2.8394 0.0000 -2.8393", "2.8394 2.8394 0.0000"], "supercell_matrices": {"64 sites": [[-2, -4, -2], [-2, 0, 2], [-2, 0, -2]]}}, "run_times": ["r²SCAN relaxation, force constants and local modes, in VASP, in the small cell, on a 2×2×2 k-mesh (65 atoms): 1,167 s on 32 vCPUs (AMD EPYC).", "r²SCAN relaxation and displacements, in VASP, in the small cell (65 atoms): 764 s on 16 vCPUs (AMD EPYC).", "HSE06 relaxation and displacements, in VASP, in the small cell (65 atoms): 623 s on 32 vCPUs (AMD EPYC).", "PBEsol relaxation and displacements, in VASP, in the small cell (65 atoms): 135 s on 16 vCPUs (AMD EPYC).", "RPBE relaxation and displacements, in VASP, in the small cell (65 atoms): 221 s on 16 vCPUs (AMD EPYC).", "r²SCAN single point at another spin, in VASP, in the small cell (65 atoms): 88 s on 16 vCPUs (AMD EPYC)."]}